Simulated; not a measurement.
{"formula": "Sc3MnGa5", "space_group": "Amm2", "property": "orbital make-up of the electronic states", "method": {"name": "r²SCAN, with Löwdin's projections of the states", "program": "our DFT code", "known_error": "In our tests on 61 crystals, our DFT code and VASP agreed within 0.05 eV on a centre and 1 point on a share nine times in ten, but another choice of orbitals often changes a share by 10 to 60% of itself, and typically moves a centre by 0.1 eV, or by 0.3 for an early metal's d and 0.7 for a metal's p."}, "notes": ["Our DFT code projects the states on free atoms' orbitals, made orthogonal by Löwdin's method, and our own script averages over energy, so counts and shares are approximate.", "A shell's centre is the mean energy of the middle 80% of its filled states, over all its element's atoms, and its marks are the means around their 10% and 90% points. Its count includes its share of the bonds, so a formally empty shell has one too.", "Energies are from the Fermi level, and states are counted down to −12 eV, or −17 for Sc 3d, Ga 4s and Ga 4p. A shell may have gaps between its marks, so its centre is a mean and needn't be a level. Weight in a distant band can pull a mark far out, and the centre too.", "Densities of states are of both spins, and are converged to about 5%, except beside narrow peaks and in dips. Those at the Fermi level are averaged over about 0.1 eV, so beside a steep edge they take in its tail.", "The rest of the states lies in shells that aren't named, such as most elements' outer s, or in no orbital, as between the atoms. Most metals' empty p shells aren't projected on, so their neighbours' counts and shares take in part of that weight.", "The d shell of Sc is wide enough to take in part of the neighbours' states, so its weight in the filled states and at the Fermi level can be too high.", "The remaining notes are on the crystal's structure and ground state.", "r²SCAN can give a metal moments that are too large, or that the real one lacks, and can choose the wrong order."], "caution": "The crystal's structure or ground state is in some doubt; see the notes after the results.", "values": {"filled_shells": {"Sc 3d": {"electrons_per_atom": 1.9, "centre_eV": -1.91, "lower_mark_eV": -5.9, "upper_mark_eV": -0.3}, "Mn 3d": {"electrons_per_atom": 5.6, "centre_eV": -3.01, "lower_mark_eV": -4.3, "upper_mark_eV": -1.0}, "Ga 4s": {"electrons_per_atom": 1.1, "centre_eV": -7.06, "lower_mark_eV": -9.8, "upper_mark_eV": -3.1}, "Ga 4p": {"electrons_per_atom": 2.5, "centre_eV": -3.24, "lower_mark_eV": -7.7, "upper_mark_eV": -1.0}}, "states_at_the_fermi_level_per_eV_per_atom": 0.57, "mean_states_per_eV_per_atom_in_ranges_from_the_fermi_level": {"−1.5 to 0 eV": 0.46, "−0.3 to 0 eV": 0.45, "0 to 0.3 eV": 0.62, "0 to 1.5 eV": 0.71}, "shares_at_the_fermi_level_percent": {"Sc 3d": 51, "Mn 3d": 22, "Ga 4p": 18, "Ga 4s": 3, "the rest": 6}, "states_at_the_fermi_level_per_eV_per_atom_of_its_element": {"Sc 3d": 0.86, "Mn 3d": 1.14, "Ga 4s": 0.029, "Ga 4p": 0.18}}, "structure": {"cell": {"a": 4.087, "b": 11.925, "c": 6.528}, "sites": [["Sc", "2a", 0, 0, 0], ["Sc", "4d", 0, 0.2105, 0.3575], ["Mn", "2b", 0.5, 0, 0.3305], ["Ga", "2a", 0, 0, 0.5594], ["Ga", "4e", 0.5, 0.1325, 0.6723], ["Ga", "4e", 0.5, 0.1582, 0.0668]], "relaxed_in": "r²SCAN", "starting_structure": "a guess, made by putting other elements into another crystal's structure, and relaxing or resizing it with learned potentials"}, "ground_state": {"method": "r²SCAN", "program": "our DFT code", "energy_above_hull_meV_per_atom": 19, "magnetic_order": "antiferromagnetic", "kind_of_order_is_decided_in_this_method": false}, "notes_on_the_results": {"notes": ["Within 1.5 eV of the Fermi level the density of states, per eV and atom and averaged over about 0.1 eV, is highest (0.89) at the upper end of that range. Within 1.5 eV of the Fermi level it is lowest (0.29) at −0.40 eV.", "The remaining notes are on the crystal's structure and ground state.", "The magnetic order is undecided, since the lowest states are too close to rank with confidence."]}, "run_times": {"this_property": ["Our DFT code, r²SCAN single point with density of states (18 atoms, 135 k-points, 960-point k-mesh for the density of states, spin-polarised): 3.4 min on 16 vCPUs (AMD EPYC)."]}}